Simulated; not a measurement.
{"material": "Fd-3m Si(110) on Pnna BiNbO₄(010)", "family": "junctions of semiconductors and insulators", "design": {"substrate": "BiNbO4", "film": "Si", "fit": 1}, "method": "One abrupt interface between two stoichiometric slabs in vacuum, at 0 K, with the film strained to the substrate. Indices are on the axes of each space group's standard setting. Each crystal was relaxed beforehand in r²SCAN+rVV10 in VASP. The learned potential PET-MAD ranked its faces and endings, and with D3 chose the arrangement, and but for magnetic metals and some other magnets set the film's thinning and inner displacements and each slab's far face, which DFT holds as they are. r²SCAN+rVV10 in our DFT code (PAW, 480 eV, dipole correction) relaxed up to 6 Å on each side of the interface, and the same atoms of each slab alone, for up to three pairs of endings. The values are those of the pair with the highest work of separation less the cost of its two cuts, which is the potential's less what the bare slabs gain in DFT. Band edges are those of the unstrained bulk crystals in HSE06, plus any spin–orbit shift, lined up by the atoms' potentials in each slab's middle, and followed to the interface along any field there. The spin–orbit shifts of BiNbO₄ are HSE06's own, on that build. They're how far the whole zone's edges move, against the mean potential, when the coupling is turned on.", "check_against_measurements": {"summary": "The valence offsets were compared with published measurements on 103 pairs, whatever face was measured, and the conduction offsets on 40, many of them derived from measured gaps. They were 0.91 and 0.93 eV off (root mean square). Half of the valence offsets were within 0.38 eV, but 19 missed by over 1 eV, and the worst by 3.9 eV. Sorted afterwards, those with a face that is said to be made neutral by a partly filled plane, or with a warning of a field, did no better than predicting no change, and those with a gap of over 6 eV were about 1.2 eV off. The work and the dipole are unchecked. About a fifth of the library was added after this comparison: most of its magnets, ordered alloys and semimetals, every crystal of over 24 atoms, and those with Pr, Nd or a noble gas.", "properties": {"valence offset": {"bar": "missed, with a mean error in a change of 0.92 eV, against a bar of 0.35 and 1.76 for predicting no change", "least_change_taken_as_resolved": "0.95 eV"}, "conduction offset": {"bar": "missed, with a mean error in a change of 0.70 eV, against a bar of 0.35 and 1.42 for predicting no change", "least_change_taken_as_resolved": "0.95 eV"}}}, "known_limit": "Our DFT code often warns that a k-mesh, which is shifted off Γ, lacks the crystal's symmetry. For 107 bulk crystals with that warning, the HSE06 gaps were within 0.1 eV of VASP's. Its effect on the slabs is untested.", "warnings": ["Nothing tests how far the two crystals would react in time, or whether this interface could be grown. Other faces, endings or oxygen contents can give very different values."], "caution": "Some of these results are doubtful; see the notes after them.", "substrate": {"formula": "BiNbO4", "space_group": "Pnna", "lattice_lengths_A": [5.681, 11.672, 4.98], "face": "(010)", "cells_in_the_ending": 1, "outer_planes_before_relaxing": "Bi, O₂ at 1.2 Å, O₂ at 2.2 Å, Nb₂ at 2.9 Å (the cut goes through a plane of Bi₂, and leaves it partly filled, with Bi)", "on_the_relaxed_bare_face": "each element's outermost atom lies at a depth of 0.0 Å for Bi, 0.5 Å for O and 2.1 Å for Nb", "hse06_gap_eV": 4.03, "r2scan_rvv10_gap_without_spin_orbit_coupling_eV": 3.42, "spin_orbit_coupling_included": true, "bare_ionisation_energy_eV": 5.94, "bare_electron_affinity_eV": 1.91}, "film": {"formula": "Si", "space_group": "Fd-3m", "lattice_lengths_A": [5.431, 5.431, 5.431], "face": "(110)", "cells_in_the_ending": 1, "outer_planes_before_relaxing": "Si₂, Si₂ at 1.9 Å", "note": "The lattice lengths are the unstrained crystal's, and the bare levels the strained film's.", "hse06_gap_eV": 1.12, "r2scan_rvv10_gap_without_spin_orbit_coupling_eV": 0.72, "spin_orbit_coupling_included": false, "bare_ionisation_energy_eV": 5.57, "bare_electron_affinity_eV": 4.46}, "fit": "4 cells of Si(110) on 3 of BiNbO₄(010), with [001] along [100], in 84.9 Å² and 248 atoms; the film is strained by +4.6% and −2.8% in the plane and −1.0% along its normal", "values": {"valence_offset_eV": 2.49, "conduction_offset_eV": -0.42, "work_of_separation_J_per_m2": 1.2, "shortest_distance_across_A": 1.65, "interface_dipole_eV": 2.13, "alignment": "straddling (type I), with the lower conduction edge in Si and the higher valence edge in Si"}, "standard_errors": {}, "definitions": {"valence_offset_eV": "The film's valence edge less the substrate's.", "conduction_offset_eV": "The film's conduction edge less the substrate's.", "work_of_separation_J_per_m2": "The energy to part the interface into two relaxed slabs, with the film still strained.", "shortest_distance_across_A": "The shortest distance between an atom of the substrate and one of the film.", "interface_dipole_eV": "How far joining raises the film's levels against the substrate's, from where a common vacuum level puts them."}, "search": ["the learned potential PET-MAD, with D3's dispersion, relaxed 32 placings, and has a work of separation of 1.34 J/m² for this one", "BiNbO₄ ends, before relaxing and in one cell of its face, in Bi, O₂ at 1.2 Å, O₂ at 2.2 Å, Nb₂ at 2.9 Å (the cut goes through a plane of Bi₂, and leaves it partly filled, with Bi)", "Si ends, before relaxing and in one cell of its face, in Si₂, Si₂ at 1.9 Å", "the far face of Si, away from the interface, is capped with hydrogen, which the count of atoms includes"], "other_endings": [], "bonding": "shortest distance across 1.65 Å (Si–O, the film's atom first); contacts within 1.17 times their covalent radii and 0.7 Å of both atoms' shortest: Si–O 3.5 per nm² at 1.65–1.66 Å, Si–Bi 4.7 per nm² at 2.70–2.97 Å", "structure": {"cell_A": [[0.0, 5.681, 0.0], [-14.939, 0.0, 0.0], [0.0, 0.0, 60.48]], "symbols": "Bi O O O O Nb Nb O O O O Bi Bi O O O O Nb Nb O O O O Bi Bi O O O O Nb Nb O O O O Bi Bi O O O O Nb Nb O O O O Bi Bi O O O O Nb Nb O O O O Bi Bi O O O O Nb Nb O O O O Bi Bi O O O O Nb Nb O O O O Bi Bi O O O O Nb Nb O O O O Bi Bi O O O O Nb Nb O O O O Bi Bi O O O O Nb Nb O O O O Bi Bi O O O O Nb Nb O O O O Bi Bi O O O O Nb Nb O O O O Bi Si Si Si Si Si Si Si Si Si Si Si Si Si Si Si Si Si Si Si Si Si Si Si Si H H Si Si Si Si Si Si Si Si Si Si Si Si Si Si Si Si Si Si Si Si Si Si Si Si H H Si Si Si Si Si Si Si Si Si Si Si Si Si Si Si Si Si Si Si Si Si Si Si Si H H Si Si Si Si Si Si Si Si Si Si Si Si Si Si Si Si Si Si Si Si Si Si Si Si H H", "substrate_atoms": 144, "positions_from_the_learned_potential_A": [[-6.38, 4.16, 7.28], [-9.67, 5.04, 8.0], [-5.59, 2.34, 7.86], [-7.5, 0.7, 9.06], [-7.37, 3.71, 9.08], [-6.25, 1.89, 9.63], [-8.84, 4.85, 9.74], [-9.97, 0.7, 10.41], [-4.91, 3.49, 10.38], [-7.92, 5.19, 11.5], [-7.07, 2.36, 11.4], [-6.35, 4.26, 12.59], [-8.59, 1.42, 12.59], [-7.05, 0.47, 13.75], [-7.89, 3.31, 13.75], [-5.0, 4.88, 14.84], [-9.93, 2.04, 14.84], [-8.71, 3.7, 15.51], [-6.22, 0.86, 15.51], [-7.44, 4.88, 16.18], [-7.49, 2.04, 16.18], [-5.4, 0.47, 17.27], [-9.54, 3.31, 17.27], [-6.1, 4.26, 18.43], [-8.84, 1.42, 18.43], [-9.54, 5.21, 19.58], [-5.4, 2.37, 19.58], [-7.49, 0.8, 20.68], [-7.44, 3.64, 20.68], [-6.22, 1.98, 21.35], [-8.71, 4.82, 21.35], [-9.93, 0.8, 22.02], [-5.0, 3.64, 22.02], [-7.89, 5.21, 23.11], [-7.05, 2.37, 23.11], [-6.35, 4.26, 24.26], [-8.59, 1.42, 24.26], [-7.07, 0.49, 25.38], [-8.0, 3.39, 25.53], [-4.95, 4.99, 26.33], [-9.94, 2.02, 27.07], [-8.53, 3.6, 27.33], [-5.86, 0.83, 27.18], [-7.37, 4.96, 27.9], [-7.33, 2.03, 27.87], [-4.92, 0.74, 28.72], [-8.96, 3.17, 29.5], [-8.52, 0.86, 29.22], [-1.4, 4.16, 7.28], [-4.69, 5.04, 8.0], [-0.61, 2.34, 7.86], [-2.52, 0.7, 9.06], [-2.39, 3.71, 9.08], [-1.27, 1.89, 9.63], [-3.86, 4.85, 9.74], [-5.0, 0.7, 10.41], [-14.87, 3.49, 10.38], [-2.94, 5.19, 11.5], [-2.09, 2.36, 11.4], [-1.37, 4.26, 12.59], [-3.61, 1.42, 12.59], [-2.07, 0.47, 13.75], [-2.91, 3.31, 13.75], [-0.02, 4.88, 14.84], [-4.96, 2.04, 14.84], [-3.73, 3.7, 15.51], [-1.24, 0.86, 15.51], [-2.47, 4.88, 16.18], [-2.51, 2.04, 16.18], [-0.42, 0.47, 17.27], [-4.56, 3.31, 17.27], [-1.12, 4.26, 18.43], [-3.86, 1.42, 18.43], [-4.56, 5.21, 19.58], [-0.42, 2.37, 19.58], [-2.51, 0.8, 20.68], [-2.47, 3.64, 20.68], [-1.24, 1.98, 21.35], [-3.73, 4.82, 21.35], [-4.96, 0.8, 22.02], [-0.02, 3.64, 22.02], [-2.91, 5.21, 23.11], [-2.07, 2.37, 23.11], [-1.37, 4.26, 24.26], [-3.61, 1.42, 24.26], [-2.07, 0.5, 25.36], [-2.94, 3.39, 25.4], [-14.86, 5.13, 26.45], [-5.08, 2.28, 26.34], [-3.73, 3.75, 27.19], [-1.13, 0.85, 27.04], [-2.48, 4.95, 27.69], [-2.67, 2.07, 27.62], [-0.79, 0.88, 28.93], [-4.59, 3.5, 29.12], [-2.82, 1.56, 29.7], [-11.36, 4.16, 7.28], [-14.65, 5.04, 8.0], [-10.57, 2.34, 7.86], [-12.48, 0.7, 9.06], [-12.35, 3.71, 9.08], [-11.23, 1.89, 9.63], [-13.82, 4.85, 9.74], [-0.02, 0.7, 10.41], [-9.89, 3.49, 10.38], [-12.9, 5.19, 11.5], [-12.05, 2.36, 11.4], [-11.33, 4.26, 12.59], [-13.57, 1.42, 12.59], [-12.03, 0.47, 13.75], [-12.87, 3.31, 13.75], [-9.98, 4.88, 14.84], [-14.91, 2.04, 14.84], [-13.69, 3.7, 15.51], [-11.2, 0.86, 15.51], [-12.42, 4.88, 16.18], [-12.47, 2.04, 16.18], [-10.38, 0.47, 17.27], [-14.52, 3.31, 17.27], [-11.08, 4.26, 18.43], [-13.82, 1.42, 18.43], [-14.52, 5.21, 19.58], [-10.38, 2.37, 19.58], [-12.47, 0.8, 20.68], [-12.42, 3.64, 20.68], [-11.2, 1.98, 21.35], [-13.69, 4.82, 21.35], [-14.91, 0.8, 22.02], [-9.98, 3.64, 22.02], [-12.87, 5.21, 23.11], [-12.03, 2.37, 23.11], [-11.33, 4.26, 24.26], [-13.57, 1.42, 24.26], [-11.86, 0.54, 25.47], [-12.83, 3.31, 25.41], [-9.96, 4.86, 27.1], [-0.12, 2.25, 26.31], [-13.79, 3.71, 27.2], [-11.27, 0.67, 27.27], [-12.49, 4.88, 27.84], [-12.65, 1.93, 27.8], [-11.2, 0.57, 29.71], [-14.58, 3.32, 28.8], [-13.51, 1.59, 29.75], [-12.61, 2.35, 51.94], [-14.48, 0.97, 51.94], [-14.48, 5.21, 50.08], [-12.61, 3.79, 50.08], [-12.61, 2.37, 48.19], [-14.48, 0.94, 48.19], [-14.48, 5.21, 46.3], [-12.62, 3.78, 46.3], [-12.62, 2.37, 44.4], [-14.48, 0.94, 44.4], [-14.48, 5.21, 42.5], [-12.62, 3.78, 42.5], [-12.62, 2.37, 40.59], [-14.48, 0.94, 40.59], [-14.48, 5.21, 38.69], [-12.62, 3.78, 38.69], [-12.62, 2.37, 36.79], [-14.48, 0.94, 36.79], [-14.48, 5.18, 34.95], [-12.59, 3.79, 34.94], [-12.59, 2.31, 33.14], [-14.5, 0.92, 33.1], [-14.47, 5.0, 31.36], [-12.6, 3.7, 31.28], [-12.61, 3.16, 53.2], [-14.47, 0.16, 53.2], [-1.4, 2.35, 51.94], [-3.27, 0.97, 51.94], [-3.27, 5.21, 50.08], [-1.41, 3.79, 50.08], [-1.41, 2.37, 48.19], [-3.28, 0.94, 48.19], [-3.28, 5.21, 46.3], [-1.41, 3.78, 46.3], [-1.41, 2.37, 44.4], [-3.28, 0.94, 44.4], [-3.28, 5.21, 42.5], [-1.41, 3.78, 42.5], [-1.41, 2.37, 40.59], [-3.28, 0.94, 40.59], [-3.28, 5.21, 38.69], [-1.41, 3.78, 38.69], [-1.41, 2.37, 36.79], [-3.28, 0.94, 36.79], [-3.32, 5.21, 34.92], [-1.43, 3.8, 34.93], [-1.41, 2.36, 33.09], [-3.32, 1.01, 33.11], [-3.16, 5.12, 31.41], [-1.43, 3.67, 31.16], [-1.4, 3.16, 53.2], [-3.27, 0.16, 53.2], [-5.14, 2.35, 51.94], [-7.01, 0.97, 51.94], [-7.01, 5.21, 50.08], [-5.14, 3.79, 50.08], [-5.14, 2.37, 48.19], [-7.01, 0.94, 48.19], [-7.01, 5.21, 46.3], [-5.15, 3.78, 46.3], [-5.15, 2.37, 44.4], [-7.01, 0.94, 44.4], [-7.01, 5.21, 42.5], [-5.15, 3.78, 42.5], [-5.15, 2.37, 40.59], [-7.01, 0.94, 40.59], [-7.01, 5.21, 38.69], [-5.15, 3.78, 38.69], [-5.15, 2.37, 36.79], [-7.01, 0.94, 36.79], [-7.0, 5.25, 34.85], [-5.17, 3.77, 34.79], [-5.15, 2.48, 32.73], [-6.98, 0.99, 32.94], [-6.99, 5.27, 31.07], [-5.02, 4.04, 30.61], [-5.14, 3.16, 53.2], [-7.0, 0.16, 53.2], [-8.87, 2.35, 51.94], [-10.74, 0.97, 51.94], [-10.74, 5.21, 50.08], [-8.88, 3.79, 50.08], [-8.88, 2.37, 48.19], [-10.75, 0.94, 48.19], [-10.75, 5.21, 46.3], [-8.88, 3.78, 46.3], [-8.88, 2.37, 44.4], [-10.75, 0.94, 44.4], [-10.75, 5.21, 42.5], [-8.88, 3.78, 42.5], [-8.88, 2.37, 40.59], [-10.75, 0.94, 40.59], [-10.75, 5.21, 38.69], [-8.88, 3.78, 38.69], [-8.88, 2.37, 36.79], [-10.75, 0.94, 36.79], [-10.71, 5.2, 34.89], [-8.85, 3.77, 34.84], [-8.91, 2.38, 32.88], [-10.75, 0.9, 32.98], [-10.89, 5.26, 31.0], [-8.91, 3.89, 30.99], [-8.87, 3.16, 53.2], [-10.74, 0.16, 53.2]], "relaxed_positions_A": [[-6.38, 4.16, 7.28], [-9.67, 5.04, 8.0], [-5.59, 2.34, 7.86], [-7.5, 0.7, 9.06], [-7.37, 3.71, 9.08], [-6.25, 1.89, 9.63], [-8.84, 4.85, 9.74], [-9.97, 0.7, 10.41], [-4.91, 3.49, 10.38], [-7.92, 5.19, 11.5], [-7.07, 2.36, 11.4], [-6.35, 4.26, 12.59], [-8.59, 1.42, 12.59], [-7.05, 0.47, 13.75], [-7.89, 3.31, 13.75], [-5.0, 4.88, 14.84], [-9.93, 2.04, 14.84], [-8.71, 3.7, 15.51], [-6.22, 0.86, 15.51], [-7.44, 4.88, 16.18], [-7.49, 2.04, 16.18], [-5.4, 0.47, 17.27], [-9.54, 3.31, 17.27], [-6.1, 4.26, 18.43], [-8.84, 1.42, 18.43], [-9.54, 5.21, 19.58], [-5.4, 2.37, 19.58], [-7.49, 0.8, 20.68], [-7.44, 3.64, 20.68], [-6.22, 1.98, 21.35], [-8.71, 4.82, 21.35], [-9.93, 0.8, 22.02], [-5.0, 3.64, 22.02], [-7.89, 5.21, 23.11], [-7.05, 2.37, 23.11], [-6.35, 4.26, 24.26], [-8.59, 1.42, 24.26], [-7.07, 0.47, 25.36], [-7.99, 3.38, 25.51], [-4.99, 4.94, 26.33], [-9.96, 2.04, 27.05], [-8.56, 3.59, 27.32], [-5.88, 0.81, 27.15], [-7.41, 4.97, 27.89], [-7.35, 2.01, 27.82], [-4.95, 0.71, 28.7], [-8.96, 3.19, 29.45], [-8.46, 0.85, 29.24], [-1.4, 4.16, 7.28], [-4.69, 5.04, 8.0], [-0.61, 2.34, 7.86], [-2.52, 0.7, 9.06], [-2.39, 3.71, 9.08], [-1.27, 1.89, 9.63], [-3.86, 4.85, 9.74], [-5.0, 0.7, 10.41], [-14.87, 3.49, 10.38], [-2.94, 5.19, 11.5], [-2.09, 2.36, 11.4], [-1.37, 4.26, 12.59], [-3.61, 1.42, 12.59], [-2.07, 0.47, 13.75], [-2.91, 3.31, 13.75], [-0.02, 4.88, 14.84], [-4.96, 2.04, 14.84], [-3.73, 3.7, 15.51], [-1.24, 0.86, 15.51], [-2.47, 4.88, 16.18], [-2.51, 2.04, 16.18], [-0.42, 0.47, 17.27], [-4.56, 3.31, 17.27], [-1.12, 4.26, 18.43], [-3.86, 1.42, 18.43], [-4.56, 5.21, 19.58], [-0.42, 2.37, 19.58], [-2.51, 0.8, 20.68], [-2.47, 3.64, 20.68], [-1.24, 1.98, 21.35], [-3.73, 4.82, 21.35], [-4.96, 0.8, 22.02], [-0.02, 3.64, 22.02], [-2.91, 5.21, 23.11], [-2.07, 2.37, 23.11], [-1.37, 4.26, 24.26], [-3.61, 1.42, 24.26], [-2.06, 0.5, 25.34], [-2.96, 3.39, 25.37], [-14.86, 5.13, 26.42], [-5.07, 2.24, 26.31], [-3.73, 3.72, 27.2], [-1.14, 0.86, 27.04], [-2.49, 4.93, 27.64], [-2.68, 2.05, 27.58], [-0.82, 0.83, 28.92], [-4.62, 3.5, 29.09], [-2.85, 1.47, 29.71], [-11.36, 4.16, 7.28], [-14.65, 5.04, 8.0], [-10.57, 2.34, 7.86], [-12.48, 0.7, 9.06], [-12.35, 3.71, 9.08], [-11.23, 1.89, 9.63], [-13.82, 4.85, 9.74], [-0.02, 0.7, 10.41], [-9.89, 3.49, 10.38], [-12.9, 5.19, 11.5], [-12.05, 2.36, 11.4], [-11.33, 4.26, 12.59], [-13.57, 1.42, 12.59], [-12.03, 0.47, 13.75], [-12.87, 3.31, 13.75], [-9.98, 4.88, 14.84], [-14.91, 2.04, 14.84], [-13.69, 3.7, 15.51], [-11.2, 0.86, 15.51], [-12.42, 4.88, 16.18], [-12.47, 2.04, 16.18], [-10.38, 0.47, 17.27], [-14.52, 3.31, 17.27], [-11.08, 4.26, 18.43], [-13.82, 1.42, 18.43], [-14.52, 5.21, 19.58], [-10.38, 2.37, 19.58], [-12.47, 0.8, 20.68], [-12.42, 3.64, 20.68], [-11.2, 1.98, 21.35], [-13.69, 4.82, 21.35], [-14.91, 0.8, 22.02], [-9.98, 3.64, 22.02], [-12.87, 5.21, 23.11], [-12.03, 2.37, 23.11], [-11.33, 4.26, 24.26], [-13.57, 1.42, 24.26], [-11.87, 0.54, 25.46], [-12.83, 3.3, 25.4], [-9.97, 4.87, 27.05], [-0.12, 2.25, 26.27], [-13.8, 3.71, 27.19], [-11.28, 0.68, 27.28], [-12.48, 4.85, 27.82], [-12.68, 1.91, 27.78], [-11.22, 0.61, 29.68], [-14.61, 3.31, 28.76], [-13.52, 1.6, 29.77], [-12.56, 2.36, 51.93], [-14.43, 0.98, 51.94], [-14.43, 5.22, 50.08], [-12.56, 3.8, 50.08], [-12.57, 2.38, 48.19], [-14.43, 0.95, 48.19], [-14.44, 5.22, 46.3], [-12.57, 3.79, 46.3], [-12.57, 2.38, 44.39], [-14.44, 0.95, 44.39], [-14.44, 5.22, 42.49], [-12.57, 3.79, 42.49], [-12.57, 2.38, 40.59], [-14.44, 0.95, 40.59], [-14.44, 5.22, 38.69], [-12.57, 3.79, 38.69], [-12.57, 2.38, 36.79], [-14.44, 0.95, 36.79], [-14.44, 5.18, 34.94], [-12.54, 3.81, 34.95], [-12.54, 2.35, 33.13], [-14.45, 0.96, 33.1], [-14.46, 4.95, 31.47], [-12.55, 3.72, 31.26], [-12.56, 3.17, 53.19], [-14.42, 0.17, 53.19], [-1.36, 2.36, 51.93], [-3.22, 0.98, 51.94], [-3.22, 5.22, 50.08], [-1.36, 3.8, 50.08], [-1.36, 2.38, 48.19], [-3.23, 0.95, 48.19], [-3.23, 5.22, 46.3], [-1.36, 3.79, 46.3], [-1.36, 2.38, 44.39], [-3.23, 0.95, 44.39], [-3.23, 5.22, 42.49], [-1.36, 3.79, 42.49], [-1.36, 2.38, 40.59], [-3.23, 0.95, 40.59], [-3.23, 5.22, 38.69], [-1.36, 3.79, 38.69], [-1.36, 2.38, 36.79], [-3.23, 0.95, 36.79], [-3.28, 5.22, 34.91], [-1.39, 3.81, 34.92], [-1.37, 2.37, 33.07], [-3.28, 1.0, 33.08], [-3.13, 5.05, 31.42], [-1.37, 3.64, 31.1], [-1.36, 3.17, 53.19], [-3.22, 0.17, 53.19], [-5.09, 2.36, 51.93], [-6.96, 0.98, 51.94], [-6.96, 5.22, 50.08], [-5.09, 3.8, 50.08], [-5.1, 2.38, 48.19], [-6.96, 0.95, 48.19], [-6.97, 5.22, 46.3], [-5.1, 3.79, 46.3], [-5.1, 2.38, 44.39], [-6.97, 0.95, 44.39], [-6.97, 5.22, 42.49], [-5.1, 3.79, 42.49], [-5.1, 2.38, 40.59], [-6.97, 0.95, 40.59], [-6.97, 5.22, 38.69], [-5.1, 3.79, 38.69], [-5.1, 2.38, 36.79], [-6.97, 0.95, 36.79], [-6.96, 5.25, 34.85], [-5.13, 3.76, 34.77], [-5.12, 2.46, 32.68], [-6.95, 0.98, 32.93], [-6.94, 5.23, 31.07], [-5.0, 3.99, 30.62], [-5.09, 3.17, 53.19], [-6.96, 0.17, 53.19], [-8.83, 2.36, 51.93], [-10.69, 0.98, 51.94], [-10.69, 5.22, 50.08], [-8.83, 3.8, 50.08], [-8.83, 2.38, 48.19], [-10.7, 0.95, 48.19], [-10.7, 5.22, 46.3], [-8.83, 3.79, 46.3], [-8.83, 2.38, 44.39], [-10.7, 0.95, 44.39], [-10.7, 5.22, 42.49], [-8.83, 3.79, 42.49], [-8.83, 2.38, 40.59], [-10.7, 0.95, 40.59], [-10.7, 5.22, 38.69], [-8.83, 3.79, 38.69], [-8.83, 2.38, 36.79], [-10.7, 0.95, 36.79], [-10.67, 5.21, 34.88], [-8.81, 3.77, 34.83], [-8.87, 2.4, 32.85], [-10.71, 0.92, 32.96], [-10.87, 5.3, 30.97], [-8.91, 3.9, 30.95], [-8.83, 3.17, 53.19], [-10.69, 0.17, 53.19]], "largest_force_eV_per_A": 0.077}, "notes_on_the_results": {"warnings": ["BiNbO₄'s bare levels, and so the dipole, are those of its partly filled plane, and may be far from a real surface's. So may the line-up, where the crystals hardly bond.", "Alone, the slab of Si has states deep in its gap, as a face that isn't fully reconstructed does. Its bare levels, the dipole and the work may therefore be far from a real surface's, and so may the line-up where the crystals hardly bond.", "The joined cell has next to no gap in r²SCAN, so the offsets depend on how the states there are filled.", "The comparison with measurements had no search of the whole zone, and took every spin–orbit shift from r²SCAN, so it doesn't test how the edges of BiNbO₄ are found here."]}, "run_times": ["structure search with the learned potential PET-MAD and D3 (248 atoms): 996 s on 16 vCPUs (AMD EPYC).", "r²SCAN+rVV10 potentials and edges of a bulk crystal in our DFT code, 2 runs (2 to 24 atoms): 5 to 6 s each on 16 vCPUs (AMD EPYC, Intel Xeon).", "HSE06 band edges of a bulk crystal in our DFT code (24 atoms): 8 s on 60 vCPUs (AMD EPYC).", "HSE06 band edges of a bulk crystal in our DFT code (2 atoms): 6 s on 16 vCPUs (Intel Xeon).", "r²SCAN+rVV10 relaxation of a slab in our DFT code, 3 runs (104 to 248 atoms): 120 to 1,356 s each on 16 vCPUs (AMD EPYC, Intel Xeon).", "r²SCAN+rVV10 single point of a slab in our DFT code, 3 runs (104 to 248 atoms): 103 to 306 s each on 16 vCPUs (AMD EPYC, Intel Xeon).", "HSE06 band edges of BiNbO₄, at listed points and over the zone, in our DFT code (24 atoms): 23 s on 16 vCPUs (Intel Xeon).", "HSE06 band edges of BiNbO₄ over the zone, without and with spin–orbit coupling, each started from r²SCAN, in our DFT code (24 atoms): 399 s on 16 vCPUs (Intel Xeon).", "HSE06 band edges of Si, at listed points and over the zone, in our DFT code (2 atoms): 7 s on 16 vCPUs (AMD EPYC)."]}